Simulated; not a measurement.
{"subject": "Segregation of Hf to the Σ5 (210)[001] symmetric tilt boundary of Rh (fcc)", "series": ["Guests at the Σ5 (210)[001] symmetric tilt boundary of Rh (fcc), in which the guest changes", "Hf at the grain boundaries of Rh (fcc), in which the boundary changes", "Hf at the Σ5 (210)[001] symmetric tilt boundary of fcc metals, in which the host changes"], "method": "Plane-wave PAW r²SCAN, at a cutoff of 450 eV, with no spin–orbit coupling, zero-point energy or entropy. The periodic cell has 150 sites and one guest for every 0.81 nm² of the boundary, 8.5 Å from its images. Its size is fixed, and its second boundary, whose atoms are held, is 13.1 Å away. The learned potential PET-MAD proposed forms at the boundary from 24 starts. r²SCAN relaxed 6 of those forms, mostly the likeliest to be lowest. The perfect crystal, in a cell of 108 sites, was searched likewise. The starts had the guest both on sites and in holes, and an atom that it replaces goes to the perfect crystal. A guest beside a vacancy wasn't tried, and a large one may lie lower there. Relaxations ran to 0.015 eV/Å, looser than the program's default, on 5 k-points with a Gaussian smearing of 0.25 eV. Each energy is a single point on 25 k-points, at a smearing of 0.15 eV, with a search for lower electronic states, extrapolated to no smearing. In those the program solves a few k-points and interpolates to the rest, which isn't its default, and the search's trials take a coarser mesh. The other cells' meshes are about as dense. The other methods are such single points on r²SCAN's lowest structures, scaled to their own volume of Rh: PBEsol (360 eV, lengths × 0.9943) and RPBE (360 eV, lengths × 1.0142). Neighbours are an element's atoms up to 1.25 times as far as its nearest. A segregation energy is a form's energy less that of the guest's lowest form in the perfect crystal, so a negative one means that the boundary binds it. Whether the guest would dissolve or precipitate isn't tested.", "known_errors": "In our tests on 14 cases in metals, twice the area moved the lowest segregation energy by 0.04 eV on average (6% of the mean size, and at most 0.20 eV), and the change in the work of separation by 0.05 eV on average (5% of the mean size, and at most 0.39 eV). Harder searches on other potentials found a form over 0.05 eV lower, in the bulk or at the boundary, in none of 40 random cases, and on the faces in 1 of 40.", "lab_check": "This sort missed its lab check, of segregation energies in metals. Differences between guests' enthalpies in one metal were off by 0.43 eV, or 139% of their measured size. The median of three of our higher-energy boundaries stood for a polycrystal. Ours is the lowest site's energy at 0 K, while a measurement is made hot, and averages over many sites.", "clean_boundary": {"method": "r²SCAN", "crystal": "fcc", "sigma": 5, "disorientation_deg": 36.87, "energy_J_m2": 1.457, "excess_volume_A": 0.38, "work_of_separation_J_m2": 4.15, "roomiest_hole_radius_A": 2.2, "roomiest_hole_radius_in_the_bulk_A": 1.9, "repeat_in_coincidence_cells": 1, "found_by": "A search of 1,798 trials on interatomic potentials, ranked by the learned PET-MAD, varied the grains' slide, the boundary's number of atoms and its repeat, at the crystal's composition. r²SCAN relaxed the lowest candidates, and this is the lowest of those that ended soundly, or the simplest that ties with it."}, "in_the_perfect_crystal": [{"form": "in place of Rh", "r²SCAN": {"site_without_the_guest": {"neighbours": "12 Rh at a mean 2.69 Å", "Voronoi_volume_A3": 13.7}, "guest_to_neighbours_A": {"Rh": [2.71, 2.71, 2.72, 2.72, 2.72, 2.72, 2.72, 2.72, 2.72, 2.72, 2.72, 2.72]}, "guest_Voronoi_volume_A3": 14.2, "largest_move_of_the_host_A": 0.04, "guest_Bader_charge_e": 1.77}}], "at_the_boundary": [{"form": "in place of Rh, 1.8 Å from the plane", "such_places_per_nm2": 6.19, "r²SCAN": {"site_without_the_guest": {"neighbours": "11 Rh at a mean 2.71 Å", "Voronoi_volume_A3": 15.0}, "guest_off_that_site_A": 0.31, "guest_to_neighbours_A": {"Rh": [2.67, 2.68, 2.68, 2.7, 2.7, 2.81, 2.81, 2.81, 2.93, 2.93, 3.01, 3.31]}, "guest_Voronoi_volume_A3": 16.1, "largest_move_of_the_host_A": 0.12, "guest_Bader_charge_e": 1.81, "segregation_energy_eV": -0.46}}, {"form": "in place of Rh, on the plane (the roomiest site)", "such_places_per_nm2": 6.19, "r²SCAN": {"site_without_the_guest": {"neighbours": "12 Rh at a mean 2.81 Å", "Voronoi_volume_A3": 16.2}, "guest_to_neighbours_A": {"Rh": [2.79, 2.79, 2.8, 2.8, 2.83, 2.83, 2.83, 2.85, 2.85, 2.86, 2.86, 2.86]}, "guest_Voronoi_volume_A3": 16.6, "largest_move_of_the_host_A": 0.05, "guest_Bader_charge_e": 1.81, "segregation_energy_eV": -0.45}}, {"form": "in place of Rh, 1.9 Å from the plane", "such_places_per_nm2": 6.19, "r²SCAN": {"site_without_the_guest": {"neighbours": "11 Rh at a mean 2.70 Å", "Voronoi_volume_A3": 15.0}, "guest_to_neighbours_A": {"Rh": [2.68, 2.68, 2.69, 2.7, 2.7, 2.8, 2.81, 2.81, 2.92, 2.92, 3.0, 3.32]}, "guest_Voronoi_volume_A3": 16.1, "largest_move_of_the_host_A": 0.14, "guest_Bader_charge_e": 1.81, "segregation_energy_eV": -0.43}}, {"form": "in place of Rh, 2.8 Å from the plane", "such_places_per_nm2": 6.19, "r²SCAN": {"site_without_the_guest": {"neighbours": "12 Rh at a mean 2.69 Å", "Voronoi_volume_A3": 13.8}, "guest_to_neighbours_A": {"Rh": [2.64, 2.64, 2.7, 2.7, 2.72, 2.74, 2.76, 2.76, 2.77, 2.77, 2.81, 2.86]}, "guest_Voronoi_volume_A3": 14.5, "largest_move_of_the_host_A": 0.12, "guest_Bader_charge_e": 1.78, "segregation_energy_eV": -0.18}}, {"form": "in place of Rh, 2.7 Å from the plane (the tightest site)", "such_places_per_nm2": 6.19, "r²SCAN": {"site_without_the_guest": {"neighbours": "12 Rh at a mean 2.69 Å", "Voronoi_volume_A3": 13.7}, "guest_to_neighbours_A": {"Rh": [2.64, 2.64, 2.7, 2.7, 2.72, 2.75, 2.76, 2.76, 2.77, 2.77, 2.8, 2.85]}, "guest_Voronoi_volume_A3": 14.5, "largest_move_of_the_host_A": 0.13, "guest_Bader_charge_e": 1.78, "segregation_energy_eV": -0.16}}, {"form": "in place of Rh, 3.6 Å from the plane", "such_places_per_nm2": 6.19, "r²SCAN": {"site_without_the_guest": {"neighbours": "12 Rh at a mean 2.68 Å", "Voronoi_volume_A3": 13.7}, "guest_to_neighbours_A": {"Rh": [2.63, 2.69, 2.69, 2.69, 2.71, 2.72, 2.72, 2.74, 2.74, 2.74, 2.77, 2.77]}, "guest_Voronoi_volume_A3": 14.2, "largest_move_of_the_host_A": 0.08, "guest_Bader_charge_e": 1.77, "segregation_energy_eV": 0.05}}], "lowest_form": {"segregation_energy_eV": {"r²SCAN": -0.46, "PBEsol": -0.56, "RPBE": -0.45}, "agreement": "The methods agree on the sign. In r²SCAN, PBEsol and RPBE the boundary binds the guest. They span 0.11 eV, or 20% of the largest."}, "cohesion": {"method": "The cell is parted at the weakest cut that was found for the clean boundary (others may be as weak) by 13 Å of vacuum, with a dipole correction, and relaxed. The change in the work of separation is the guest's energy on the faces less that in its lowest form at the boundary (Rice and Wang's measure), so a positive one strengthens it and a negative one embrittles it. This is ideal brittle parting, with no plasticity, and it matters only as far as the guest gathers there. r²SCAN relaxed 3 of the potential's forms on the faces.", "lab_check": "This sort passed its lab check, of the sign of a guest's effect on cohesion in metals. Most of those measurements are loose, and the size of the change is unchecked.", "doubts": ["Some of these results are doubtful; see the notes after them."], "with_the_guest_in_its_lowest_form_on_or_just_under_either_face": {"form": "in place of Rh, 2.3 Å beneath the outermost plane of a face", "r²SCAN": {"site_without_the_guest": {"neighbours": "12 Rh at a mean 2.67 Å", "Voronoi_volume_A3": 13.5}, "guest_to_neighbours_A": {"Rh": [2.58, 2.69, 2.69, 2.7, 2.73, 2.73, 2.73, 2.73, 2.73, 2.76, 2.76, 2.8]}, "guest_Voronoi_volume_A3": 14.2, "largest_move_of_the_host_A": 0.11, "guest_Bader_charge_e": 1.79, "change_in_work_function_eV": 0.0, "segregation_energy_eV": -0.33}, "change_in_work_of_separation_eV_per_guest": {"r²SCAN": 0.13, "PBEsol": 0.24, "RPBE": 0.16}, "at_this_coverage": {"r²SCAN": {"J_m2": 0.03, "percent_of_the_clean_work": 0.6}}, "agreement": "The methods agree on the sign. In r²SCAN, PBEsol and RPBE it raises the work of separation of the boundary. They span 0.11 eV, or 46% of the largest."}, "with_the_guest_left_where_that_cut_finds_it": "That cut misses the guest, which stays 1.4 Å under a face.", "notes_on_the_results": {"doubts": ["In r²SCAN, on the faces, the cell without the guest is magnetic, which may be an artefact."]}}, "structure": {"about": "The lowest form at the boundary, relaxed in r²SCAN, in Å, from the guest outwards. The boundary is normal to z.", "cell": [[9.502, -4.249, 0.0], [0.0, 8.498, 0.0], [0.0, 0.0, 26.248]], "atoms": "Hf 0.00 0.00 0.00; Rh 0.00 2.65 -0.35; Rh 1.99 -1.76 -0.33; Rh -2.00 -1.76 -0.33; Rh -2.00 0.95 -1.54; Rh 2.00 0.95 -1.54; Rh 0.00 -2.54 1.20; Rh 1.88 1.72 1.20; Rh -1.88 1.72 1.20; Rh 1.89 -0.81 2.09; Rh -1.89 -0.81 2.09; Rh 0.00 0.87 2.88; Rh 0.00 0.14 -3.31; Rh 0.00 -3.24 -1.53; Rh 1.89 -1.58 -2.70; Rh -1.89 -1.58 -2.70; Rh 0.00 2.67 -2.70; Rh 3.80 0.03 0.33; Rh -3.80 0.03 0.33; Rh 0.00 3.41 2.11; Rh 0.00 -1.66 3.76; Rh -3.82 2.55 -0.32; Rh 1.93 -4.23 0.32; Rh -1.93 4.27 0.32; Rh 3.82 -2.52 1.26; Rh -3.83 -2.52 1.26; Rh 1.90 -3.37 2.90; Rh -1.90 -3.37 2.90; Rh 3.78 0.88 2.91; Rh -3.78 0.88 2.91; Rh 0.00 -2.41 -4.26; Rh 1.90 2.58 3.77; Rh -1.90 2.58 3.77; Rh 1.90 1.83 -4.25; Rh -1.91 1.83 -4.25; Rh 1.89 0.03 4.64; Rh -1.89 0.03 4.64; Rh -3.80 0.13 -3.38; Rh 3.80 0.13 -3.38; Rh 3.84 -3.37 -1.54; Rh -3.83 2.68 -2.71; Rh 1.89 -0.69 -5.15; Rh -1.89 -0.69 -5.15; Rh -3.81 3.46 2.12; Rh 3.81 -1.67 3.79; Rh -3.81 -1.67 3.79; Rh 1.90 -4.12 -3.35; Rh 0.00 1.73 5.46; Rh -1.90 4.38 -3.35; Rh 0.00 0.99 -5.94; Rh 3.79 -2.42 -4.26; Rh -3.79 -2.42 -4.26; Rh 0.00 3.55 -5.15; Rh 0.00 -4.22 4.65; Rh 1.90 -2.52 5.43; Rh -1.90 -2.52 5.43; Rh 0.00 -0.82 6.32; Rh -3.84 5.13 -1.54; Rh 3.81 -5.04 2.12; Rh 3.79 1.72 5.43; Rh -3.80 1.72 5.43; Rh 0.00 -1.56 -6.81; Rh 1.90 -3.26 -5.94; Rh -1.90 -3.26 -5.94; Rh 3.82 -5.95 -0.32; Rh 3.80 0.98 -5.95; Rh -3.80 0.98 -5.95; Rh -3.80 3.55 -5.16; Rh 3.80 -4.21 4.66; Rh -3.80 4.29 4.66; Rh 3.80 -0.82 6.32; Rh -3.80 -0.83 6.32; Rh -1.90 3.43 6.32; Rh 3.83 -5.82 -2.71; Rh 1.90 0.88 7.19; Rh -1.90 0.88 7.19; Rh 1.90 2.68 -6.81; Rh -1.90 2.68 -6.81; Rh 1.90 0.13 -7.69; Rh -1.90 0.13 -7.69; Rh 0.00 -3.37 7.19; Rh 3.80 -1.57 -6.81; Rh -3.80 -1.57 -6.81; Rh 3.80 -4.95 -5.16; Rh 1.90 -5.07 6.32; Rh 1.90 -1.68 7.98; Rh -1.90 -1.68 7.98; Rh 0.00 2.56 7.98; Rh 0.00 1.82 -8.48; Rh 0.00 -4.12 -7.70; Rh 3.80 -3.37 7.19; Rh 0.00 0.04 8.87; Rh 1.90 -2.43 -8.48; Rh -1.90 -2.43 -8.48; Rh -3.80 2.56 7.98; Rh 0.00 -0.74 -9.36; Rh 3.80 1.82 -8.48; Rh -3.80 1.82 -8.48; Rh 3.80 -4.12 -7.70; Rh -3.80 5.13 7.19; Rh -3.80 4.38 -7.70; Rh 3.80 0.04 8.87; Rh -3.80 0.04 8.87; Rh 1.90 -4.21 8.87; Rh -1.90 4.29 8.87; Rh 0.00 -2.50 9.77; Rh 1.90 1.75 9.77; Rh -1.90 1.75 9.77; Rh 3.80 -0.74 -9.36; Rh -3.80 -0.74 -9.36; Rh -1.90 3.51 -9.36; Rh 1.90 0.96 -10.23; Rh -1.90 0.96 -10.23; Rh 1.90 -0.79 10.42; Rh -1.90 -0.79 10.42; Rh 3.80 -5.93 7.98; Rh 0.00 -3.29 -10.23; Rh 1.90 -4.99 -9.36; Rh 3.80 -2.50 9.77; Rh -3.80 -2.50 9.77; Rh 0.00 3.46 10.42; Rh 1.90 -1.61 -11.03; Rh -1.90 -1.61 -11.03; Rh 0.00 2.64 -11.03; Rh 3.80 -3.29 -10.23; Rh -3.80 3.46 10.42; Rh 0.00 0.94 11.61; Rh 0.00 0.11 -11.91; Rh -3.80 2.64 -11.03; Rh -3.80 5.21 -10.23; Rh 3.80 -5.03 10.42; Rh 1.90 -3.31 11.61; Rh -1.90 -3.31 11.61; Rh 3.80 0.94 11.61; Rh -3.80 0.94 11.61; Rh 3.80 0.11 -11.91; Rh -3.80 0.11 -11.91; Rh 1.90 -4.14 -11.91; Rh -1.90 4.36 -11.91; Rh 1.90 -0.72 12.79; Rh -1.90 -0.72 12.79; Rh 0.00 -2.45 -12.82; Rh 3.80 -5.86 -11.03; Rh 1.90 1.80 -12.82; Rh -1.90 1.80 -12.82; Rh 0.00 3.53 12.79; Rh 3.80 -2.45 -12.82; Rh -3.80 -2.45 -12.82; Rh -3.80 3.53 12.79; Rh 3.80 -4.97 12.79"}, "run_times": ["relaxations with the learned potential PET-MAD, which propose the guest's sites, 3 runs (108 to 150 atoms): 120 to 242 s each on 16 vCPUs (AMD EPYC).", "r²SCAN relaxation, 3 runs (108 to 109 atoms): 100 to 607 s each on 8 vCPUs (AMD EPYC).", "r²SCAN single point, with a search for lower electronic states, in the DFT code, 2 runs (108 to 150 atoms): 33 to 62 s each on one H200.", "r²SCAN single point, with a search for lower electronic states, in the DFT code (108 atoms): 332 s on 16 vCPUs (AMD EPYC).", "PBEsol stresses of the perfect crystal, for its lattice, in the DFT code (1 atoms): 6 s on 16 vCPUs (AMD EPYC).", "PBEsol single point, with a search for lower electronic states, in the DFT code, 2 runs (108 atoms): 144 to 514 s each on 8 vCPUs (AMD EPYC, Intel Xeon).", "RPBE stresses of the perfect crystal, for its lattice, in the DFT code (1 atoms): 5 s on 16 vCPUs (AMD EPYC).", "RPBE single point, with a search for lower electronic states, in the DFT code, 2 runs (108 atoms): 247 to 260 s each on 8 vCPUs (AMD EPYC).", "r²SCAN relaxation, 2 runs (150 atoms): 11 to 33 s each on one H200.", "r²SCAN relaxation, 10 runs (150 atoms): 162 to 1,716 s each on 16 vCPUs (AMD EPYC, AMD EPYC 9755, Intel Xeon, Intel Xeon 6975P-C).", "r²SCAN single point, with a search for lower electronic states, in the DFT code, 10 runs (150 atoms): 57 to 344 s each on one H100.", "PBEsol single point, with a search for lower electronic states, in the DFT code, 3 runs (150 atoms): 26 to 61 s each on one H100.", "PBEsol single point, with a search for lower electronic states, in the DFT code (150 atoms): 1,067 s on 16 vCPUs (Intel Xeon).", "RPBE single point, with a search for lower electronic states, in the DFT code, 3 runs (150 atoms): 29 to 43 s each on one H100.", "RPBE single point, with a search for lower electronic states, in the DFT code (150 atoms): 758 s on 16 vCPUs (AMD EPYC).", "r²SCAN relaxation (150 atoms): 34 s on one H100.", "PBEsol single point, with a search for lower electronic states, in the DFT code (150 atoms): 38 s on one H200.", "RPBE single point, with a search for lower electronic states, in the DFT code (150 atoms): 35 s on one H200."]}